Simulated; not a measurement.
{"property": "nucleation of a metal on a surface: a small cluster", "metal": "Ir", "atoms": 2, "substrate": "bare tetragonal W₂N(001), of the β-Mo₂N type", "series": ["Ir clusters on bare tetragonal W₂N(001), of the β-Mo₂N type, by the number of atoms", "Clusters of 2 atoms on bare tetragonal W₂N(001), of the β-Mo₂N type, by the metal", "Clusters of 2 Ir atoms, by the substrate"], "slab": "The slab was cut from the bulk crystal, with 4 atomic layers. The lowest 2 are held at the bulk's places. Its cell has 96 atoms. This ordered crystal is a model of the cubic phase, whose N atoms are disordered. So a structure in which the slab's atoms have moved far can count some of that gain as binding.", "method": "Plane-wave PAW DFT, with a dipole correction, a 3×3 k-mesh and 0.15 eV of Gaussian smearing, from which the energies are extrapolated to none. PBEsol (cutoff 510 eV) chose the structures. r²SCAN+rVV10 (570 eV) and RPBE (510 eV) relaxed those again wherever they give a value, with no wider search. All are on r²SCAN+rVV10's lattice. In the DFT code each final energy had a search for lower electronic states with collinear spins, which doesn't try every magnetic order. There is no spin–orbit, zero-point or thermal term, and no vibrations were calculated. The free atom is in each method's lowest state, which needn't be the real atom's.", "search": "The learned potentials PET-MAD-S v1.6.0 and PET-OMat-S v1.0.0 (with D3) and a third one relaxed 430 random, grown and altered starts, and any that split or came within 4.3 Å of its periodic image was dropped. PBEsol at 450 eV on a 2×2 k-mesh shifted off Γ began to relax 8 of their low structures, and went on with 2, of which 2 had the full settings. A potential also chose some of the relaxations' steps, but every structure here ends on DFT's own forces (at most 0.06 eV/Å, or 0.08 in the other relaxed methods).", "definitions": "On the learned potentials most of this metal's clusters break bonds of this surface, so flat and heaped ones aren't compared. The energies are of the lowest structure that was met by relaxing clusters onto the surface, and include any reaction, so the binding against free atoms is only a lower bound. A positive binding is a gain.", "known_errors": "This method missed our own marks against measurements. In r²SCAN+rVV10, dimers' binding on metals had a median error of 47% (0.09 eV; always guessing the measured median gives 34%), too strong in 6 of 14, with the right sign in 10 of 11 changes over 0.1 eV. Lone atoms' binding, nearly all on metals, had a median error of 26% (0.53 eV; always guessing the measured median gives 15%), too strong in 21 of 26, with the right sign in 48 of 62 changes over 0.1 eV. Whether the flat cluster of six is the lower gave the observed wetting in 50 of 59 pairs, and wrongly said 'wets' in 9 and 'does not wet' in 0, while guessing that metals alone are wetted gets 50. No nitride, silica or passivated face was among these. A search of twice the effort from another seed, on 5 random pairs of this sort, ended over 0.1 eV lower for 3 of 10 structures and as much higher for 1 (by at most 0.6 eV, or 4% of that one's binding against free atoms).", "doubts": ["Some of these results are doubtful; see the notes after them."], "energies_eV": {"binding per atom, against lone adatoms": {"PBEsol": 0.05, "r²SCAN+rVV10": 0.01, "RPBE": -0.08}, "energy per atom over the bulk metal": {"PBEsol": 0.05, "r²SCAN+rVV10": -0.17, "RPBE": 0.05}, "binding per atom, against free atoms": {"PBEsol": 8.32, "r²SCAN+rVV10": 7.75, "RPBE": 6.48}}, "agreement_on_the_sign": {"binding per atom, against lone adatoms": "the methods disagree"}, "structures_in_PBEsol": {"surface_cell_ang": [[12.1, 0.0], [0.0, 12.1]], "lowest": {"shape": "a line", "distances_between_neighbours_ang": [2.61], "each_atom's_nearest_in_the_slab_ang": ["W 2.48, W 2.49, W 2.54, W 2.64, W 2.70", "W 2.51, W 2.53, W 2.67, W 2.70, W 2.79"], "heights_over_the_clean_slab's_highest_atom_but_H_ang": [0.52, 0.66], "slab_bonds_parted": {"N–W": 4, "W–W": 2}, "largest_move_of_a_slab_atom_but_H_ang": 3.28, "bader_charge_e": -1.9, "atoms'_Hirshfeld_moments_muB": [0.0, 0.0], "moment_of_the_cell_muB": 0.0, "work_function_eV": 4.43, "binding_within_the_cluster_lifted_off_and_frozen_eV": 3.9, "binding_of_that_frozen_cluster_to_the_slab_eV": 12.75, "distance_to_its_periodic_image_ang": 9.5, "atoms_from_its_middle_ang": ["Ir 0.21 1.28 -0.07", "Ir -0.21 -1.28 0.07"], "nearest_slab_atoms_ang": ["W 1.85 2.98 -0.84", "W 1.88 -0.31 -1.00", "W -1.46 -3.24 -0.91", "W -1.51 2.95 -0.91", "W -2.28 0.39 -0.01", "W 0.11 1.28 -2.77", "W 0.13 -1.73 -2.58", "W 1.58 -3.22 -0.85", "N -3.00 -1.81 -0.74", "N -2.81 2.09 0.56", "N -1.33 -0.23 -2.83"]}}, "lone_adatom": {"binding_against_the_free_atom_eV": {"PBEsol": 8.27, "r²SCAN+rVV10": 7.74, "RPBE": 6.55}, "in_PBEsol": {"each_atom's_nearest_in_the_slab_ang": ["N 2.00"], "heights_over_the_clean_slab's_highest_atom_but_H_ang": [0.81], "slab_bonds_parted": {"N–W": 3}, "largest_move_of_a_slab_atom_but_H_ang": 1.94, "bader_charge_e": -0.74, "atoms'_Hirshfeld_moments_muB": [0.0], "moment_of_the_cell_muB": 0.0, "work_function_eV": 4.18}}, "free_atom's_unpaired_electrons": {"PBEsol": 3.0, "r²SCAN+rVV10": 3.0, "RPBE": 3.0}, "bulk_metal_cohesive_energy_eV": {"PBEsol": 8.38, "r²SCAN+rVV10": 7.58, "RPBE": 6.53}, "clean_slab_in_PBEsol": {"work_function_eV": 4.0}, "notes_on_the_results": {"doubts": ["On the learned potentials, bonds of the slab parted under 56% of the clusters of four that were let down on it. Such structures are many, so a lower one may well have been missed, for the lone adatom too.", "The clean slab is magnetic in r²SCAN+rVV10, which may be an artefact, and the energies there include whatever of that magnetism the metal quenches."]}, "run_times": ["relaxations with a learned potential, and not DFT, 3 runs (97 to 98 atoms): 7 to 17 s each on one shared H100.", "search for a cluster's structures on the learned potential PET-MAD-S v1.6.0, 2 runs (97 to 98 atoms): 544 to 885 s each on 8 vCPUs (AMD EPYC).", "search for a cluster's structures on the learned potential PET-OMat-S v1.0.0, 2 runs (97 to 98 atoms): 267 to 781 s each on 8 vCPUs (AMD EPYC).", "PBEsol points of a first look at a cluster, in the DFT code, 8 runs (97 to 98 atoms): 110 to 429 s each on 16 vCPUs (AMD EPYC, Intel Xeon).", "PBEsol points of a first look at a cluster (first steps chosen on PET-MAD-S v1.6.0, corrected to them), in the DFT code, 3 runs (97 to 98 atoms): 138 to 313 s each on 16 vCPUs (AMD EPYC, Intel Xeon).", "PBEsol points of a first look at a cluster (first steps chosen on PET-OMat-S v1.0.0, corrected to them), in the DFT code, 3 runs (97 to 98 atoms): 115 to 432 s each on 16 vCPUs (AMD EPYC, Intel Xeon).", "PBEsol points that relax a cluster (first steps chosen on PET-OMat-S v1.0.0, corrected to them), in the DFT code, 2 runs (97 to 98 atoms): 79 to 83 s each on 8 vCPUs (AMD EPYC, Intel Xeon).", "PBEsol points that relax a cluster (first steps chosen on PET-MAD-S v1.6.0, corrected to them), in the DFT code, 2 runs (97 to 98 atoms): 169 to 297 s each on 8 vCPUs (AMD EPYC, Intel Xeon).", "PBEsol points that relax a cluster, with the search for lower states (first steps chosen on PET-OMat-S v1.0.0, corrected to them), in the DFT code, 2 runs (97 to 98 atoms): 435 to 452 s each on 32 vCPUs (Intel Xeon).", "PBEsol points that relax a cluster, with the search for lower states (first steps chosen on PET-MAD-S v1.6.0, corrected to them), in the DFT code (98 atoms): 898 s on 32 vCPUs (Intel Xeon).", "r²SCAN+rVV10 points that relax a cluster, with the search for lower states (first steps chosen on PET-MAD-S v1.6.0, corrected to them), in the DFT code (98 atoms): 3,864 s on 32 vCPUs (AMD EPYC).", "RPBE points that relax a cluster, with the search for lower states (first steps chosen on PET-MAD-S v1.6.0, corrected to them), in the DFT code (98 atoms): 513 s on 32 vCPUs (AMD EPYC).", "PBEsol single points of a cluster lifted off its slab, with the search for lower states, in the DFT code (2 atoms): 34 s on 8 vCPUs (AMD EPYC).", "r²SCAN+rVV10 relaxation of a clean slab (96 atoms): 3,989 s on 16 vCPUs (AMD EPYC).", "PBEsol relaxation of a clean slab, 2 runs (96 atoms): 215 to 788 s each on 16 vCPUs (AMD EPYC).", "test of whether clusters break a slab's bonds, on the learned potential PET-MAD-S v1.6.0 (100 atoms): 369 s on 4 vCPUs (AMD EPYC).", "test of whether clusters break a slab's bonds, on the learned potential PET-OMat-S v1.0.0 (100 atoms): 242 s on 4 vCPUs (AMD EPYC).", "drawing of a cluster's random starts, 5 runs (97 to 99 atoms): 2 to 4 s each on 4 vCPUs (AMD EPYC).", "r²SCAN+rVV10 points that relax a cluster, with the search for lower states (first steps chosen on PET-OMat-S v1.0.0, corrected to them), in the DFT code (97 atoms): 2,972 s on 32 vCPUs (AMD EPYC).", "RPBE relaxation of a clean slab, 2 runs (96 atoms): 201 to 962 s each on 16 vCPUs (AMD EPYC).", "RPBE points that relax a cluster, with the search for lower states (first steps chosen on PET-OMat-S v1.0.0, corrected to them), in the DFT code (97 atoms): 730 s on 32 vCPUs (AMD EPYC).", "PBEsol single point of a clean slab, with the search for lower states, in the DFT code (96 atoms): 452 s on 16 vCPUs (AMD EPYC).", "PBEsol states of a free atom in the DFT code (1 atoms): 33 s on 8 vCPUs (AMD EPYC).", "PBEsol relaxation of a bulk metal in the DFT code (1 atoms): 8 s on 8 vCPUs (AMD EPYC).", "single point of the clean slab, with no result as it ran out of memory: 2,868 s on 16 vCPUs (AMD EPYC).", "r²SCAN+rVV10 single point of a clean slab, with the search for lower states, in the DFT code (96 atoms): 2,539 s on 32 vCPUs (Intel Xeon).", "r²SCAN+rVV10 states of a free atom in the DFT code (1 atoms): 242 s on 8 vCPUs (AMD EPYC).", "r²SCAN+rVV10 relaxation of a bulk metal in the DFT code (1 atoms): 12 s on 8 vCPUs (AMD EPYC).", "RPBE single point of a clean slab, with the search for lower states, in the DFT code (96 atoms): 807 s on 16 vCPUs (AMD EPYC).", "RPBE states of a free atom in the DFT code (1 atoms): 68 s on 8 vCPUs (AMD EPYC).", "RPBE relaxation of a bulk metal in the DFT code (1 atoms): 8 s on 8 vCPUs (AMD EPYC)."]}